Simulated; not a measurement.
{"material": "Pnma TiSi(001) on F-43m GaN(111)A", "family": "metals on semiconductors and insulators", "design": {"substrate": "GaN F-43m", "film": "TiSi", "fit": 1}, "method": "One abrupt interface between two stoichiometric slabs in vacuum, at 0 K, with the film strained to the substrate. Indices are on the axes of each space group's standard setting. Each crystal was relaxed beforehand in r²SCAN+rVV10 in VASP. The learned potential PET-MAD ranked its faces and endings, and with D3 chose the arrangement, and but for magnetic metals and some other magnets set the film's thinning and inner displacements and each slab's far face, which DFT holds as they are. r²SCAN+rVV10 in our DFT code (PAW, 480 eV, dipole correction) relaxed up to 6 Å on each side of the interface, and the same atoms of each slab alone, for up to three pairs of endings. The values are those of the pair with the highest work of separation less the cost of its two cuts, which is the potential's less what the bare slabs gain in DFT. Band edges are those of the unstrained bulk crystals in HSE06, plus any spin–orbit shift from r²SCAN in VASP, lined up by the atoms' potentials in each slab's middle, and followed to the interface along any field there.", "check_against_measurements": {"summary": "The barriers were compared with published measurements on 249 pairs, whatever face was measured and with a pair's two barriers related by its measured gap, and were 0.45 eV off for electrons and 0.53 for holes (root mean square), with the largest misses on wide gaps. Their differences between two substrates under one metal beat predicting none, though for electrons only narrowly without the gaps of over 5 eV, but those between two metals on one substrate didn't: they were 0.44 eV off against 0.38, though 70% of those measured at 0.2 eV or more had the right sign. The works were compared with those of 62 pairs, mostly from liquid drops on ceramics or glass and then raised by 28% (the median by which the solid metals' calculated surface energies exceed their liquids' measured surface tensions), and were 0.76 J/m² too high on average, most of all on nitrides, SiC and diamond, and their differences were worse than predicting none (1.04 against 0.54 J/m²). The dipole is unchecked. Where two metals' barriers were calculated to differ by 0.65 eV or more, the measured difference was typically a third of that, so a ranking of metals is the calculation's, and may not hold in real contacts. The 25 electron barriers that were calculated at 0.6 eV or less, with 1.5 eV or more for holes, were 0.5 eV too low on average. About a fifth of the library was added after this comparison: most of its magnets, ordered alloys and semimetals, every crystal of over 24 atoms, and those with Pr, Nd or a noble gas. Eleven electron barriers with those metals, seven of them Cr's, were then 0.77 eV off, or 0.43 without Cr on BN, which was 2.2 eV too low. Three more were stopped unfinished.", "properties": {"electron barrier": {"bar": "missed, with an error in a change of substrate of 0.63 eV, against a bar of 0.40 and 1.31 for predicting no change", "least_change_taken_as_resolved": "0.65 eV"}, "hole barrier": {"bar": "missed, with an error in a change of substrate of 0.80 eV, against a bar of 0.40 and 1.71 for predicting no change", "least_change_taken_as_resolved": "0.8 eV"}}, "failed": {"a barrier's change between two metals on one substrate": "an error of 0.44 eV, against a bar of 0.40 and 0.38 for predicting no change", "work of separation": "an error in a change of 1.04 J/m², against a bar of 0.45 and 0.54 for predicting no change"}}, "known_limit": "Against measurements of liquid metals on crystals with a gap, this method's works of separation did worse than predicting no change. They are those of ideal, clean faces, and can be many times the measured ones, above all on diamond, SiC and nitrides. Our DFT code often warns that a k-mesh, which is shifted off Γ, lacks the crystal's symmetry. For 107 bulk crystals with that warning, the HSE06 gaps were within 0.1 eV of VASP's. Its effect on the slabs is untested.", "warnings": ["Nothing tests how far the two crystals would react in time, or whether this interface could be grown. Other faces, endings or oxygen contents can give very different values."], "caution": "Some of these results are doubtful; see the notes after them.", "substrate": {"formula": "GaN", "space_group": "F-43m", "lattice_lengths_A": [4.497, 4.497, 4.497], "face": "(111)A", "cells_in_the_ending": 4, "outer_planes_before_relaxing": "N, Ga₄ at 1.9 Å, N₄ at 2.6 Å", "on_the_relaxed_bare_face": "each element's outermost atom lies at a depth of 0.0 Å for N and 1.1 Å for Ga", "hse06_gap_eV": 3.0, "r2scan_rvv10_gap_without_spin_orbit_coupling_eV": 2.14, "spin_orbit_coupling_included": true, "bare_ionisation_energy_eV": 7.49, "bare_electron_affinity_eV": 4.49}, "film": {"formula": "TiSi", "space_group": "Pnma", "lattice_lengths_A": [6.5, 3.627, 4.988], "face": "(001)", "cells_in_the_ending": 1, "outer_planes_before_relaxing": "TiSi, TiSi at 1.2 Å, TiSi at 2.5 Å", "on_the_relaxed_bare_face": "each element's outermost atom lies at a depth of 0.0 Å for Si and 0.1 Å for Ti", "note": "The lattice lengths are the unstrained crystal's, and the bare levels the strained film's.", "bare_work_function_eV": 3.95}, "fit": "3 cells of TiSi(001) on 8 of GaN(111)A, with [100] along [10-1], in 70.0 Å² and 204 atoms; the film is strained by +1.2% and −2.2% in the plane and +0.2% along its normal", "values": {"electron_barrier_eV": 0.95, "hole_barrier_eV": 2.06, "work_of_separation_J_per_m2": 2.88, "shortest_distance_across_A": 1.76, "interface_dipole_eV": -1.48}, "standard_errors": {"electron_barrier_eV": 0.07, "hole_barrier_eV": 0.07, "interface_dipole_eV": 0.07}, "definitions": {"electron_barrier_eV": "The substrate's conduction edge less the Fermi level.", "hole_barrier_eV": "The Fermi level less the substrate's valence edge.", "work_of_separation_J_per_m2": "The energy to part the interface into two relaxed slabs, with the film still strained.", "shortest_distance_across_A": "The shortest distance between an atom of the substrate and one of the film.", "interface_dipole_eV": "How far joining raises the film's levels against the substrate's, from where a common vacuum level puts them.", "standard_errors": "Rough allowances for tied endings, a field in a slab, charge in r²SCAN's bands or a semimetal's gap on the k-mesh. They aren't statistical, and leave out the method's own error."}, "search": ["the learned potential PET-MAD, with D3's dispersion, relaxed 32 placings of 2 pairs of endings, and has a work of separation of 3.02 J/m² for this one", "GaN(111)A is made neutral by a partly filled outer plane, and ends, before relaxing and in 4 cells of its face, in N, Ga₄ at 1.9 Å, N₄ at 2.6 Å", "TiSi ends, before relaxing and in one cell of its face, in TiSi, TiSi at 1.2 Å, TiSi at 2.5 Å"], "other_endings": ["in the same DFT with GaN ending in Ga₃, N₄ at 0.6 Å, Ga₄ at 2.6 Å, which ranks 0.93 J/m² behind: electron barrier 0.98 eV, hole barrier 2.02 eV, dipole +0.52 eV and work of separation 2.34 J/m², with a bare ionisation energy of 5.45 eV for GaN and Ti–N nearest across (its joined cell's furthest atom, of Ti, moved 1.79 Å; less sure, for a field in a slab, states deep in a bare slab's gap, a rearranged joined cell and the start of a reaction or of mixing)"], "bonding": "shortest distance across 1.76 Å (Si–N, the film's atom first); contacts within 1.17 times their covalent radii and 0.7 Å of both atoms' shortest: Si–N 2.9 per nm² at 1.76–1.82 Å, Ti–N 5.7 per nm² at 1.92–2.10 Å, Si–Ga 2.9 per nm² at 2.51–2.69 Å", "structure": {"cell_A": [[6.359, 0.0, 0.0], [0.0, 11.014, 0.0], [0.0, 0.0, 48.0]], "symbols": "N N N Ga Ga Ga Ga N N N N Ga Ga Ga Ga N N N N Ga Ga Ga Ga N N N N Ga Ga Ga Ga N N N N Ga Ga Ga Ga N N N N Ga Ga Ga Ga N N N N Ga Ga Ga Ga N N N N Ga Ga Ga Ga N N N N Ga Ga Ga Ga N N N N Ga Ga Ga Ga N N N N Ga Ga Ga Ga N N N N Ga Ga Ga Ga N N N N Ga Ga Ga Ga N N N N Ga Ga Ga Ga N N N N Ga Ga Ga Ga N N N N Ga Ga Ga Ga N N N N Ga Ga Ga Ga N N N N Ga Ga Ga Ga N Ti Si Si Ti Ti Si Si Ti Ti Si Si Ti Ti Si Si Ti Ti Si Si Ti Ti Si Si Ti Ti Si Si Ti Ti Si Si Ti Ti Si Si Ti Ti Si Si Ti Ti Si Si Ti Ti Si Si Ti Ti Si Si Ti Ti Si Si Ti Ti Si Si Ti", "substrate_atoms": 144, "positions_from_the_learned_potential_A": [[4.75, 2.77, 6.57], [0.01, 10.98, 6.57], [1.62, 2.77, 6.57], [0.0, 3.42, 7.18], [1.38, 1.04, 7.18], [3.18, 3.67, 7.11], [4.99, 1.04, 7.18], [0.0, 3.69, 9.11], [1.61, 0.91, 9.11], [3.18, 3.67, 9.13], [4.75, 0.91, 9.11], [1.61, 4.58, 9.75], [3.18, 1.86, 9.75], [4.75, 4.58, 9.75], [0.0, 1.84, 9.78], [1.59, 4.59, 11.7], [3.18, 1.84, 11.7], [4.77, 4.59, 11.7], [6.36, 1.84, 11.7], [0.0, 0.0, 12.35], [4.77, 2.75, 12.35], [3.18, 0.0, 12.35], [1.59, 2.75, 12.35], [0.0, 0.0, 14.3], [4.77, 2.75, 14.3], [3.18, 0.0, 14.3], [1.59, 2.75, 14.3], [1.59, 0.92, 14.95], [6.36, 3.67, 14.95], [4.77, 0.92, 14.95], [3.18, 3.67, 14.95], [1.59, 0.92, 16.89], [6.36, 3.67, 16.89], [4.77, 0.92, 16.89], [3.18, 3.67, 16.89], [3.18, 1.84, 17.54], [1.59, 4.59, 17.54], [0.0, 1.84, 17.54], [4.77, 4.59, 17.54], [3.18, 1.84, 19.49], [1.59, 4.59, 19.49], [0.0, 1.84, 19.49], [4.77, 4.59, 19.49], [4.77, 2.75, 20.14], [0.0, 0.0, 20.14], [1.59, 2.75, 20.14], [3.18, 0.0, 20.14], [4.77, 2.75, 22.09], [0.0, 0.0, 22.09], [1.59, 2.75, 22.09], [3.18, 0.0, 22.09], [0.0, 3.67, 22.74], [1.59, 0.92, 22.74], [3.18, 3.67, 22.74], [4.77, 0.92, 22.74], [6.35, 3.67, 24.69], [1.62, 0.91, 24.69], [3.18, 3.67, 24.7], [4.78, 0.9, 24.68], [1.58, 4.63, 25.28], [3.22, 1.82, 25.32], [4.77, 4.59, 25.35], [0.01, 1.82, 25.28], [1.58, 4.66, 27.22], [3.27, 1.83, 27.31], [4.79, 4.6, 27.35], [0.04, 1.8, 27.23], [0.02, 10.99, 27.93], [4.88, 2.75, 27.97], [3.13, 11.0, 28.08], [1.64, 2.79, 27.66], [1.69, 3.02, 29.51], [1.57, 8.27, 6.57], [3.18, 5.47, 6.57], [4.8, 8.28, 6.57], [3.18, 8.92, 7.18], [4.56, 6.55, 7.18], [0.0, 9.18, 7.11], [1.81, 6.55, 7.18], [3.18, 9.2, 9.11], [4.79, 6.42, 9.11], [0.0, 9.18, 9.13], [1.57, 6.41, 9.11], [4.79, 10.09, 9.75], [0.0, 7.36, 9.75], [1.57, 10.09, 9.75], [3.18, 7.34, 9.78], [4.77, 10.1, 11.7], [6.36, 7.34, 11.7], [1.59, 10.1, 11.7], [3.18, 7.34, 11.7], [3.18, 5.51, 12.35], [1.59, 8.26, 12.35], [6.36, 5.51, 12.35], [4.77, 8.26, 12.35], [3.18, 5.51, 14.3], [1.59, 8.26, 14.3], [6.36, 5.51, 14.3], [4.77, 8.26, 14.3], [4.77, 6.42, 14.95], [3.18, 9.18, 14.95], [1.59, 6.42, 14.95], [6.36, 9.18, 14.95], [4.77, 6.42, 16.89], [3.18, 9.18, 16.89], [1.59, 6.42, 16.89], [6.36, 9.18, 16.89], [0.0, 7.34, 17.54], [4.77, 10.1, 17.54], [3.18, 7.34, 17.54], [1.59, 10.1, 17.54], [0.0, 7.34, 19.49], [4.77, 10.1, 19.49], [3.18, 7.34, 19.49], [1.59, 10.1, 19.49], [1.59, 8.26, 20.14], [3.18, 5.51, 20.14], [4.77, 8.26, 20.14], [6.36, 5.51, 20.14], [1.59, 8.26, 22.09], [3.18, 5.51, 22.09], [4.77, 8.26, 22.09], [6.36, 5.51, 22.09], [3.18, 9.18, 22.74], [4.77, 6.42, 22.74], [0.0, 9.18, 22.74], [1.59, 6.42, 22.74], [3.19, 9.18, 24.69], [4.75, 6.41, 24.69], [6.35, 9.18, 24.7], [1.56, 6.45, 24.67], [4.76, 10.1, 25.36], [6.32, 7.35, 25.31], [1.6, 10.08, 25.31], [3.16, 7.34, 25.3], [4.74, 10.12, 27.35], [6.26, 7.35, 27.27], [1.59, 10.06, 27.26], [3.12, 7.33, 27.22], [3.17, 5.55, 27.97], [1.51, 8.21, 27.91], [0.02, 5.55, 28.01], [4.67, 8.27, 27.92], [4.2, 8.22, 29.8], [5.45, 8.8, 41.34], [3.78, 10.63, 41.43], [0.69, 10.63, 40.49], [2.48, 8.8, 40.27], [4.69, 10.63, 38.97], [0.12, 8.8, 38.94], [3.28, 8.8, 37.86], [1.5, 10.63, 37.81], [5.63, 8.8, 36.52], [3.85, 10.63, 36.45], [0.67, 10.63, 35.38], [2.45, 8.79, 35.3], [4.68, 10.63, 34.07], [0.09, 8.78, 33.91], [3.3, 8.78, 32.87], [1.48, 10.64, 32.84], [5.54, 8.72, 31.37], [3.88, 10.7, 31.56], [0.46, 10.69, 30.37], [2.49, 9.07, 30.42], [5.45, 1.46, 41.34], [3.78, 3.29, 41.43], [0.69, 3.29, 40.49], [2.48, 1.45, 40.27], [4.69, 3.29, 38.97], [0.12, 1.45, 38.94], [3.28, 1.45, 37.86], [1.5, 3.29, 37.81], [5.63, 1.46, 36.52], [3.85, 3.29, 36.45], [0.67, 3.29, 35.38], [2.43, 1.45, 35.36], [4.68, 3.3, 34.06], [0.1, 1.45, 34.04], [3.26, 1.47, 33.0], [1.46, 3.28, 32.84], [5.62, 1.38, 31.73], [3.95, 3.26, 31.52], [0.09, 3.16, 30.27], [2.29, 1.48, 30.52], [5.45, 5.13, 41.34], [3.78, 6.96, 41.43], [0.69, 6.96, 40.49], [2.48, 5.13, 40.27], [4.69, 6.96, 38.97], [0.12, 5.13, 38.94], [3.28, 5.12, 37.86], [1.5, 6.96, 37.81], [5.63, 5.13, 36.52], [3.85, 6.96, 36.45], [0.67, 6.96, 35.38], [2.45, 5.13, 35.31], [4.68, 6.95, 33.98], [0.12, 5.14, 33.96], [3.31, 5.13, 32.86], [1.53, 6.96, 32.75], [5.7, 5.24, 31.53], [3.82, 6.71, 30.63], [0.96, 6.99, 30.23], [2.21, 4.68, 30.43]], "relaxed_positions_A": [[4.75, 2.77, 6.57], [0.01, 10.98, 6.57], [1.62, 2.77, 6.57], [0.0, 3.42, 7.18], [1.38, 1.04, 7.18], [3.18, 3.67, 7.11], [4.99, 1.04, 7.18], [0.0, 3.69, 9.11], [1.61, 0.91, 9.11], [3.18, 3.67, 9.13], [4.75, 0.91, 9.11], [1.61, 4.58, 9.75], [3.18, 1.86, 9.75], [4.75, 4.58, 9.75], [0.0, 1.84, 9.78], [1.59, 4.59, 11.7], [3.18, 1.84, 11.7], [4.77, 4.59, 11.7], [6.36, 1.84, 11.7], [0.0, 0.0, 12.35], [4.77, 2.75, 12.35], [3.18, 0.0, 12.35], [1.59, 2.75, 12.35], [0.0, 0.0, 14.3], [4.77, 2.75, 14.3], [3.18, 0.0, 14.3], [1.59, 2.75, 14.3], [1.59, 0.92, 14.95], [6.36, 3.67, 14.95], [4.77, 0.92, 14.95], [3.18, 3.67, 14.95], [1.59, 0.92, 16.89], [6.36, 3.67, 16.89], [4.77, 0.92, 16.89], [3.18, 3.67, 16.89], [3.18, 1.84, 17.54], [1.59, 4.59, 17.54], [0.0, 1.84, 17.54], [4.77, 4.59, 17.54], [3.18, 1.84, 19.49], [1.59, 4.59, 19.49], [0.0, 1.84, 19.49], [4.77, 4.59, 19.49], [4.77, 2.75, 20.14], [0.0, 0.0, 20.14], [1.59, 2.75, 20.14], [3.18, 0.0, 20.14], [4.77, 2.75, 22.09], [0.0, 0.0, 22.09], [1.59, 2.75, 22.09], [3.18, 0.0, 22.09], [0.0, 3.67, 22.74], [1.59, 0.92, 22.74], [3.18, 3.67, 22.74], [4.77, 0.92, 22.74], [6.35, 3.67, 24.68], [1.63, 0.92, 24.68], [3.18, 3.67, 24.7], [4.79, 0.9, 24.67], [1.58, 4.62, 25.28], [3.23, 1.82, 25.34], [4.77, 4.6, 25.35], [0.02, 1.82, 25.28], [1.58, 4.65, 27.22], [3.31, 1.84, 27.31], [4.78, 4.62, 27.33], [0.07, 1.79, 27.2], [0.03, 11.0, 27.93], [4.92, 2.77, 27.99], [3.15, 11.01, 28.12], [1.67, 2.77, 27.67], [1.63, 2.98, 29.54], [1.57, 8.27, 6.57], [3.18, 5.47, 6.57], [4.8, 8.28, 6.57], [3.18, 8.92, 7.18], [4.56, 6.55, 7.18], [0.0, 9.18, 7.11], [1.81, 6.55, 7.18], [3.18, 9.2, 9.11], [4.79, 6.42, 9.11], [0.0, 9.18, 9.13], [1.57, 6.41, 9.11], [4.79, 10.09, 9.75], [0.0, 7.36, 9.75], [1.57, 10.09, 9.75], [3.18, 7.34, 9.78], [4.77, 10.1, 11.7], [6.36, 7.34, 11.7], [1.59, 10.1, 11.7], [3.18, 7.34, 11.7], [3.18, 5.51, 12.35], [1.59, 8.26, 12.35], [6.36, 5.51, 12.35], [4.77, 8.26, 12.35], [3.18, 5.51, 14.3], [1.59, 8.26, 14.3], [6.36, 5.51, 14.3], [4.77, 8.26, 14.3], [4.77, 6.42, 14.95], [3.18, 9.18, 14.95], [1.59, 6.42, 14.95], [6.36, 9.18, 14.95], [4.77, 6.42, 16.89], [3.18, 9.18, 16.89], [1.59, 6.42, 16.89], [6.36, 9.18, 16.89], [0.0, 7.34, 17.54], [4.77, 10.1, 17.54], [3.18, 7.34, 17.54], [1.59, 10.1, 17.54], [0.0, 7.34, 19.49], [4.77, 10.1, 19.49], [3.18, 7.34, 19.49], [1.59, 10.1, 19.49], [1.59, 8.26, 20.14], [3.18, 5.51, 20.14], [4.77, 8.26, 20.14], [6.36, 5.51, 20.14], [1.59, 8.26, 22.09], [3.18, 5.51, 22.09], [4.77, 8.26, 22.09], [6.36, 5.51, 22.09], [3.18, 9.18, 22.74], [4.77, 6.42, 22.74], [0.0, 9.18, 22.74], [1.59, 6.42, 22.74], [3.19, 9.18, 24.68], [4.76, 6.42, 24.68], [6.35, 9.19, 24.69], [1.56, 6.45, 24.67], [4.76, 10.1, 25.37], [6.33, 7.35, 25.33], [1.6, 10.09, 25.33], [3.16, 7.34, 25.31], [4.75, 10.12, 27.35], [6.28, 7.36, 27.29], [1.6, 10.07, 27.26], [3.13, 7.34, 27.23], [3.17, 5.55, 27.97], [1.54, 8.23, 27.96], [0.01, 5.54, 27.99], [4.68, 8.27, 27.93], [4.2, 8.2, 29.84], [5.45, 8.81, 41.42], [3.79, 10.64, 41.51], [0.69, 10.64, 40.57], [2.48, 8.8, 40.35], [4.69, 10.64, 39.05], [0.12, 8.8, 39.02], [3.29, 8.8, 37.94], [1.51, 10.64, 37.89], [5.64, 8.81, 36.6], [3.85, 10.64, 36.53], [0.67, 10.64, 35.46], [2.46, 8.8, 35.38], [4.67, 10.64, 34.14], [0.09, 8.78, 33.96], [3.28, 8.79, 32.93], [1.47, 10.65, 32.88], [5.49, 8.7, 31.41], [3.86, 10.71, 31.62], [0.45, 10.66, 30.38], [2.47, 9.05, 30.51], [5.45, 1.46, 41.42], [3.79, 3.3, 41.51], [0.69, 3.3, 40.57], [2.48, 1.46, 40.35], [4.69, 3.29, 39.05], [0.12, 1.46, 39.02], [3.29, 1.46, 37.94], [1.51, 3.3, 37.89], [5.64, 1.46, 36.6], [3.85, 3.29, 36.53], [0.67, 3.29, 35.46], [2.44, 1.45, 35.43], [4.67, 3.3, 34.12], [0.11, 1.46, 34.09], [3.25, 1.47, 33.05], [1.46, 3.29, 32.89], [5.63, 1.38, 31.78], [3.95, 3.25, 31.56], [-0.08, 3.15, 30.15], [2.24, 1.46, 30.54], [5.45, 5.13, 41.42], [3.79, 6.97, 41.51], [0.69, 6.97, 40.57], [2.48, 5.13, 40.35], [4.69, 6.97, 39.05], [0.12, 5.13, 39.02], [3.29, 5.13, 37.94], [1.51, 6.97, 37.89], [5.64, 5.13, 36.6], [3.85, 6.96, 36.53], [0.67, 6.97, 35.46], [2.47, 5.13, 35.37], [4.67, 6.96, 34.05], [0.11, 5.15, 34.02], [3.32, 5.13, 32.87], [1.52, 6.96, 32.78], [5.71, 5.23, 31.56], [3.82, 6.64, 30.57], [0.98, 6.96, 30.26], [2.15, 4.64, 30.45]], "largest_force_eV_per_A": 0.034}, "notes_on_the_results": {"warnings": ["The slab of GaN carries a field, by which its levels are put 0.47 eV lower at the interface than in its middle. The values are less sure for that.", "Alone, the slab of GaN has states deep in its gap, as a face that isn't fully reconstructed does. Its bare levels, the dipole and the work may therefore be far from a real surface's, and so may the line-up where the crystals hardly bond.", "Alone, the slab of GaN has rearranged, moving an atom of N by 2.0 Å. Its bare levels are that slab's, and the work is measured against it."]}, "run_times": ["structure search with the learned potential PET-MAD and D3 (204 atoms): 499 s on 16 vCPUs (AMD EPYC).", "r²SCAN+rVV10 potentials and edges of a bulk crystal in our DFT code (2 atoms): 6 s on 16 vCPUs (AMD EPYC).", "HSE06 band edges of a bulk crystal in our DFT code (2 atoms): 4 s on 16 vCPUs (AMD EPYC).", "r²SCAN+rVV10 relaxation of a slab in our DFT code, 5 runs (60 to 204 atoms): 98 to 1,033 s each on 16 vCPUs (AMD EPYC).", "r²SCAN+rVV10 single point of a slab in our DFT code, 2 runs (204 atoms): 263 to 343 s each on 60 vCPUs (AMD EPYC).", "r²SCAN+rVV10 single point of a slab in our DFT code, 3 runs (60 to 144 atoms): 80 to 398 s each on 16 vCPUs (Intel Xeon)."]}